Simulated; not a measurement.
{"formula": "Na6MoN4", "space_group": "P6_3mc", "property": "orbital make-up of the electronic states", "method": {"name": "r²SCAN, with Löwdin's projections of the states", "program": "our DFT code", "known_error": "In our tests on 61 crystals, our DFT code and VASP agreed within 0.05 eV on a centre and 1 point on a share nine times in ten, but another choice of orbitals often changes a share by 10 to 60% of itself, and typically moves a centre by 0.1 eV, or by 0.3 for an early metal's d and 0.7 for a metal's p."}, "notes": ["Our DFT code projects the states on free atoms' orbitals, made orthogonal by Löwdin's method, and our own script averages over energy, so counts and shares are approximate.", "A shell's centre is the mean energy of the middle 80% of its filled states, over all its element's atoms, and its marks are the means around their 10% and 90% points. Its count includes its share of the bonds, so a formally empty shell has one too.", "What a shell has below the lowest energy that is counted, as in the 2s bands of N, O and F, is left out, so its count can be short.", "Energies are from the valence-band top, and states are counted down to −12 eV. A shell may have gaps between its marks, so its centre is a mean and needn't be a level. Weight in a distant band can pull a mark far out, and the centre too.", "The shares of the highest filled and the lowest empty state are means over any states that are degenerate with them. Those within 0.3 eV can differ, since a flatter band nearby can outweigh that state.", "The remaining notes are on the crystal's structure and ground state.", "The gap in r²SCAN is typically 20 to 30% too narrow, by our tests."], "caution": "Some of these results are doubtful; see the notes after them.", "values": {"filled_shells": {"Mo 4d": {"electrons_per_atom": 3.9, "centre_eV": -3.09, "lower_mark_eV": -3.5, "upper_mark_eV": -2.7}, "N 2p": {"electrons_per_atom": 4.4, "centre_eV": -1.43, "lower_mark_eV": -3.3, "upper_mark_eV": -0.2}}, "shares_within_0.3_eV_of_the_valence_band_top_percent": {"N 2p": 95, "the rest": 5}, "shares_within_0.3_eV_of_the_conduction_band_bottom_percent": {"Mo 4d": 12, "N 2p": 8, "the rest": 80}, "shares_of_the_highest_filled_state_percent": {"N 2p": 97, "the rest": 3}, "shares_of_the_lowest_empty_state_percent": {"Mo 4d": 16, "N 2p": 5, "the rest": 79}}, "structure": {"cell": {"a": 7.799, "c": 6.075}, "sites": [["Na", "6c", 0.1415, 0.8585, 0], ["Na", "6c", 0.4602, 0.5398, 0.3111], ["Mo", "2b", "1/3", "2/3", 0.7163], ["N", "2b", "1/3", "2/3", 0.0233], ["N", "6c", 0.2011, 0.7989, 0.6146]], "relaxed_in": "r²SCAN", "starting_structure": "a guess, made by putting other elements into another crystal's structure, and relaxing or resizing it with learned potentials"}, "ground_state": {"method": "r²SCAN", "program": "our DFT code", "energy_above_hull_meV_per_atom": 0, "magnetic_order": "none"}, "notes_on_the_results": {"notes": ["The rest of the states lies in shells that aren't named, such as most elements' outer s, or in no orbital, as between the atoms. At the conduction-band bottom it is so large that the named shells are a poor description. Most metals' empty p shells aren't projected on, so their neighbours' counts and shares take in part of that weight.", "The remaining notes are on the crystal's structure and ground state.", "Learned potentials relaxed some other structures of this formula and put them higher, and DFT didn't calculate them, so one may still be lower."]}, "run_times": {"this_property": ["Our DFT code, r²SCAN single point with density of states (22 atoms, 4×4×4 k-mesh, 576-point k-mesh for the density of states): 41 s on 16 vCPUs (Intel Xeon)."]}}